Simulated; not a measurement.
{"series": "The Σ5 (430)/(100)[001] asymmetric tilt boundary in fluorite crystals", "what_changes": "the crystal", "about": "These values are gathered from the members' own records, and the series may have further members that aren't given here. A pair of members is compared in the methods that have both. The methods disagree on it if two put it in opposite orders, each by more than any stated margin, and it's otherwise too close to tell if one is within that margin. Signs are counted likewise. A percentage is null where the mean size is within the margin. Agreement between methods doesn't show that they're right.", "quantities": [{"quantity": "the boundary's energy, in J/m²", "methods_and_checks": ["DFT at 0 K in the DFT code, on the lowest form that a search with potentials found, but for any that was set aside. r²SCAN relaxed it, and PBEsol and RPBE are single points, scaled to their own bulk volumes. The boundary has the crystal's own composition. The parted faces keep the boundary's repeat, with no larger reconstruction, and may keep part of the boundary. A larger repeat or a further search may find a weaker cut. Our energies of conducting compounds' boundaries have no lab check, as we found no usable measurement."], "members": [{"member": "CoSi2", "note": "So one of another composition may be lower.", "r²SCAN": 1.024, "PBEsol": 0.952, "RPBE": 0.848}, {"member": "NiSi2", "r²SCAN": 1.066, "PBEsol": 1.018, "RPBE": 0.873}], "agreement": {"margin": 0.02, "all methods": {"on_each_member's_sign": {"agree": 2, "disagree": 0}, "on_each_pair's_order": {"agree": 1, "disagree": 0}}, "PBEsol against r²SCAN": {"on_each_member's_sign": {"agree": 2, "disagree": 0}, "on_each_pair's_order": {"agree": 1, "disagree": 0}, "mean_difference": -0.06, "mean_absolute_difference_as_percent_of_the_mean_size": 5.7, "mean_absolute_difference_in_changes_between_members_as_percent_of_their_mean_size": 57.1}, "RPBE against r²SCAN": {"on_each_member's_sign": {"agree": 2, "disagree": 0}, "on_each_pair's_order": {"agree": 1, "disagree": 0}, "mean_difference": -0.185, "mean_absolute_difference_as_percent_of_the_mean_size": 17.7, "mean_absolute_difference_in_changes_between_members_as_percent_of_their_mean_size": 40.5}}}, {"quantity": "the work of separation, in J/m²", "methods_and_checks": ["DFT at 0 K in the DFT code, on the lowest form that a search with potentials found, but for any that was set aside. r²SCAN relaxed it, and PBEsol and RPBE are single points, scaled to their own bulk volumes. The boundary has the crystal's own composition. The parted faces keep the boundary's repeat, with no larger reconstruction, and may keep part of the boundary. A larger repeat or a further search may find a weaker cut. Our energies of conducting compounds' boundaries have no lab check, as we found no usable measurement."], "members": [{"member": "CoSi2", "note": "So one of another composition may be lower.", "r²SCAN": 3.2, "PBEsol": 3.38, "RPBE": 2.52}, {"member": "NiSi2", "r²SCAN": 1.91, "PBEsol": 2.15, "RPBE": 1.44}], "agreement": {"margin": 0.04, "all methods": {"on_each_member's_sign": {"agree": 2, "disagree": 0}, "on_each_pair's_order": {"agree": 1, "disagree": 0}}, "PBEsol against r²SCAN": {"on_each_member's_sign": {"agree": 2, "disagree": 0}, "on_each_pair's_order": {"agree": 1, "disagree": 0}, "mean_difference": 0.21, "mean_absolute_difference_as_percent_of_the_mean_size": 8.2, "mean_absolute_difference_in_changes_between_members_as_percent_of_their_mean_size": 4.7}, "RPBE against r²SCAN": {"on_each_member's_sign": {"agree": 2, "disagree": 0}, "on_each_pair's_order": {"agree": 1, "disagree": 0}, "mean_difference": -0.575, "mean_absolute_difference_as_percent_of_the_mean_size": 22.5, "mean_absolute_difference_in_changes_between_members_as_percent_of_their_mean_size": 16.3}}}, {"quantity": "the excess volume, in Å³/Å²", "methods_and_checks": ["DFT at 0 K in the DFT code, on the lowest form that a search with potentials found, but for any that was set aside. r²SCAN relaxed it, and PBEsol and RPBE are single points, scaled to their own bulk volumes. The boundary has the crystal's own composition. The parted faces keep the boundary's repeat, with no larger reconstruction, and may keep part of the boundary. A larger repeat or a further search may find a weaker cut. Our energies of conducting compounds' boundaries have no lab check, as we found no usable measurement."], "members": [{"member": "CoSi2", "note": "So one of another composition may be lower.", "r²SCAN": 0.07}, {"member": "NiSi2", "r²SCAN": 0.34}]}]}